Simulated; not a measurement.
{"property": "how strain changes a point defect's energies", "host": "monoclinic ZrO2", "formula": "ZrO2", "defect": "C on a site of O paired with Si on a site of Zr", "symbol": "C_O–Si_Zr", "method": "Plane-wave PAW DFT, in a supercell of 144 sites with one k-point away from Γ, Gaussian smearing of 0.01 eV and no symmetry, at 0 K and without vibrations, dispersion or spin–orbit coupling. Each charge starts from its own lowest site, structure and spin, which a search of many sites, rebonded shapes and random moves had found in r²SCAN and HSE06, without strain and with an older build. HSE06 relaxed the atoms to 0.005 eV/Å without strain, and to 0.01 at each strain of the series. DD-r²SCAN and r²SCAN each moved the atoms again, without strain. Each method has its own lattice and elastic constants, and its cutoff's middle is 510 eV in HSE06, 570 eV in DD-r²SCAN and 570 eV in r²SCAN. DD-r²SCAN is a dielectric-dependent global hybrid on r²SCAN, whose 20.6% of exact exchange is the inverse of r²SCAN's optical permittivity. Each relaxed cell was searched for lower electronic states, with an open shell's net spin held. A strained one starts from the unstrained structure and magnetic order, so another form may come lower under strain. Dipoles come from the stress less the perfect supercell's, averaged over the defect's own symmetry. Charged formation energies have Kumagai and Oba's correction, with r²SCAN's static permittivity and its slope in the strain. Their dipoles take the band edge's own slope, in place of the program's estimated offset.", "known_error": "Against measurements, and as a share of their mean size, HSE06 missed the volumes of 12 dopants in Si, Ge, GaAs and diamond by 20% on average, the pressure shifts of 16 levels in Si, Ge, GaAs and InP by 19%, and the traceless dipoles of 6 defects in Si and diamond by 26%, with every clear sign right. Most of those levels' shifts are largely the band's own. No other host was checked, and so no oxide or nitride.", "definitions": "Strain and stress are positive in tension. The conventional cell's a lies along x and its b in the plane of x and y, and tensors are listed as xx, yy, zz, yz, xz and xy. The elastic dipole is minus the formation energy's slope in the strain, with the atoms' chemical potentials fixed. The relaxation volume is that energy's slope in the pressure, where 1 Å³ is 6.24 meV/GPa. It's the crystal's change of volume at a fixed number of sites. An atom's listed neighbours are only its nearest, and may leave out bonds that are over about a tenth longer. A charged defect's values depend on where its electrons go, and have the Fermi level tied to the valence band's top unless they name the conduction band. Where a strain splits either edge, dipoles and slopes take its mean, while the series takes the highest valence state and the lowest conduction one. Under biaxial strain the crystal is a film on the named plane with a free face, and under uniaxial stress a bar along the named direction with free sides, both by linear elasticity. The values hold only for the printed form and its copies under the host's symmetry. Any form on an unlike site or along an unlike bond wasn't strained, though it can lie close in energy and have slopes of the other sign.", "notes": ["By the search it can also take the charge +4 and +6, at which it wasn't strained.", "All the methods share a supercell and k-point that needn't have the host's symmetry. Where an unpaired electron has nearly equal orbitals to choose from, that can pick one or turn the dipole."], "host_crystal": {"space_group": "P2_1/c", "a_b_c_Å": {"HSE06": [5.15, 5.197, 5.323], "DD-r²SCAN": [5.135, 5.199, 5.305], "r²SCAN": [5.153, 5.225, 5.33]}, "β_in_HSE06_degrees": 99.6, "volume_per_atom_Å3": {"HSE06": 11.71, "DD-r²SCAN": 11.65, "r²SCAN": 11.8}, "bulk_modulus_GPa": {"HSE06": 203, "DD-r²SCAN": 185, "r²SCAN": 176}, "elastic_constants_in_HSE06_GPa": {"C11": 344, "C12": 177, "C13": 107, "C15": 45, "C22": 393, "C23": 170, "C25": -6, "C33": 293, "C35": 1, "C44": 87, "C46": -10, "C55": 92, "C66": 130}, "band_gap_eV": {"HSE06": 5.3, "DD-r²SCAN": 6.02, "r²SCAN": 4.15}, "gap_under_pressure_meV_per_GPa": {"HSE06": -3.6, "DD-r²SCAN": 1.9, "r²SCAN": 0.8}, "dipole_to_add_per_unit_charge_for_the_conduction_band_in_HSE06_eV": [0.1, 3.7, -3.5, 0.0, -2.1, 0.0]}, "states": [{"charge": 3, "net_spin_μB": 1, "structure_in_HSE06": {"point_group_within_0.04_Å": "1", "in_words": "One Si has 4 O at 1.70 to 1.83 Å and 1 C at 1.84 Å, and lies 0.79 Å from a site of Zr, which in the perfect crystal has 7 neighbours at a mean 2.15 Å. One C lies between the sites, with 2 O at 1.32 to 1.37 Å and 1 Si at 1.84 Å. A site of O, which in the perfect crystal has 3 neighbours at a mean 2.08 Å, is empty, with 2 Zr at 2.25 to 2.27 Å and 1 Si at 2.68 Å from its middle. The host's other largest moves are O by 0.44 Å. The largest moments, in μB, are 0.42 on C, 0.14 on O and 0.12 on Zr.", "nearest_atoms_Å": ["Si -1.39 -0.08 -0.27", "C 0.28 -0.76 0.14", "O 0.75 -1.60 -0.76", "O 0.36 -1.17 1.44", "O -1.44 1.13 -1.46", "O -2.24 -1.23 0.73", "O -1.72 1.16 0.95", "O -1.73 -1.21 -1.67", "Zr 2.40 2.50 -0.68", "Zr 1.92 0.12 2.12"]}, "Bader_charges_and_volumes_in_HSE06": "Si +3.21 e and 3.1 Å³; C +0.47 e and 10.3 Å³; the perfect host's O -1.36 e and 12.7 Å³; the perfect host's Zr +2.73 e and 9.8 Å³", "elastic_dipole_eV": {"HSE06": [4.2, -0.1, 1.4, -2.9, 3.8, -1.3], "DD-r²SCAN": [2.6, -0.5, -2.0, -2.9, 4.2, -1.6], "r²SCAN": [3.3, 0.1, -1.4, -2.6, 3.9, -1.5]}, "relaxation_volume_Å3": {"HSE06": 1.3, "DD-r²SCAN": -1.0, "r²SCAN": -0.4}, "relaxation_volume_with_the_Fermi_level_at_the_conduction_band_Å3": {"HSE06": -0.5, "DD-r²SCAN": -0.1, "r²SCAN": -0.1}, "slopes_of_the_formation_energy": {"meV_per_%_of_biaxial_strain": {"(0 0 1)": {"HSE06": -12, "DD-r²SCAN": -27, "r²SCAN": -35}}, "meV_per_%_of_strain_under_uniaxial_stress": {"[1 0 0]": {"HSE06": -22, "DD-r²SCAN": -6, "r²SCAN": -12}}}}, {"charge": 2, "net_spin_μB": 0, "structure_in_HSE06": {"point_group_within_0.1_Å": "1", "in_words": "One Si has 4 O at 1.72 to 1.86 Å and 1 C at 1.85 Å, and lies 0.70 Å from a site of Zr, which in the perfect crystal has 7 neighbours at a mean 2.15 Å. One C lies between the sites, with 2 O at 1.42 to 1.45 Å and 1 Si at 1.85 Å. A site of O, which in the perfect crystal has 3 neighbours at a mean 2.08 Å, is empty, with 2 Zr at 2.17 to 2.20 Å and 1 Si at 2.59 Å from its middle. The host's other largest moves are O by 0.40 Å and O by 0.31 Å.", "nearest_atoms_Å": ["Si -1.38 -0.14 -0.27", "C 0.36 -0.64 0.16", "O 0.72 -1.62 -0.79", "O 0.23 -1.25 1.46", "O -1.51 1.07 -1.47", "O -2.29 -1.28 0.71", "O -1.81 1.12 0.94", "O -1.77 -1.28 -1.68", "Zr 1.76 0.03 2.00", "Zr 2.30 2.38 -0.68"]}, "Bader_charges_and_volumes_in_HSE06": "Si +3.18 e and 3.2 Å³; C -0.10 e and 11.8 Å³", "elastic_dipole_eV": {"HSE06": [2.7, -5.1, -5.2, -3.3, 1.3, -2.4], "DD-r²SCAN": [1.8, -5.9, -7.1, -3.3, 1.5, -2.9], "r²SCAN": [2.3, -5.0, -6.3, -3.1, 1.4, -2.7]}, "relaxation_volume_Å3": {"HSE06": -1.8, "DD-r²SCAN": -3.2, "r²SCAN": -2.7}, "relaxation_volume_with_the_Fermi_level_at_the_conduction_band_Å3": {"HSE06": -2.9, "DD-r²SCAN": -2.6, "r²SCAN": -2.5}, "slopes_of_the_formation_energy": {"meV_per_%_of_biaxial_strain": {"(0 0 1)": {"HSE06": -19, "DD-r²SCAN": -27, "r²SCAN": -32}}, "meV_per_%_of_strain_under_uniaxial_stress": {"[1 0 0]": {"HSE06": -47, "DD-r²SCAN": -38, "r²SCAN": -40}}}}, {"charge": -2, "net_spin_μB": 0, "structure_in_HSE06": {"point_group_within_0.1_Å": "1", "in_words": "One Si has 3 O at 1.66 to 1.71 Å and 1 C at 1.81 Å, and lies 0.79 Å from a site of Zr, which in the perfect crystal has 7 neighbours at a mean 2.15 Å. One C has 1 Si at 1.81 Å and 3 Zr at 2.23 to 2.24 Å, and lies 0.43 Å from a site of O, which in the perfect crystal has 4 neighbours at a mean 2.21 Å. The host's other largest moves are O by 0.53 Å, O by 0.31 Å and O by 0.31 Å.", "nearest_atoms_Å": ["C -0.84 0.24 0.24", "Si 0.84 -0.24 -0.24", "O 1.54 0.73 -1.39", "O 1.51 0.32 1.20", "O 1.85 -1.61 -0.29", "Zr -1.78 1.79 -1.06", "Zr -2.21 -1.08 1.44", "Zr -0.12 1.49 1.96", "O -0.93 -2.50 0.63", "O -0.89 0.51 -2.56"]}, "Bader_charges_and_volumes_in_HSE06": "Si +3.11 e and 3.9 Å³; C -2.21 e and 17.3 Å³", "elastic_dipole_eV": {"HSE06": [12.9, 1.9, 9.5, -0.1, 2.2, 2.7], "DD-r²SCAN": [15.8, 1.3, 15.1, -0.1, 1.5, 2.8], "r²SCAN": [14.9, 1.4, 14.0, 0.0, 1.6, 2.7]}, "relaxation_volume_Å3": {"HSE06": 7.5, "DD-r²SCAN": 12.9, "r²SCAN": 12.5}, "relaxation_volume_with_the_Fermi_level_at_the_conduction_band_Å3": {"HSE06": 8.6, "DD-r²SCAN": 12.3, "r²SCAN": 12.3}, "slopes_of_the_formation_energy": {"meV_per_%_of_biaxial_strain": {"(0 0 1)": {"HSE06": -48, "DD-r²SCAN": -13, "r²SCAN": -16}}, "meV_per_%_of_strain_under_uniaxial_stress": {"[1 0 0]": {"HSE06": -97, "DD-r²SCAN": -140, "r²SCAN": -128}}}}], "levels": [{"transition": "(+3/+2)", "above_the_valence_band_eV": {"HSE06": 2.8, "DD-r²SCAN": 3.22, "r²SCAN": 2.07}, "growth_of_its_distance_from_the_valence_band_meV_per_GPa": {"HSE06": -19, "DD-r²SCAN": -13, "r²SCAN": -14}, "growth_of_its_distance_from_the_conduction_band_meV_per_GPa": {"HSE06": 16, "DD-r²SCAN": 15, "r²SCAN": 15}}, {"transition": "(+2/-2)", "notes": ["These charges' lowest forms are different centres, on unlike sites, along unlike axes or with their parts exchanged. So this level and its shifts hold only if the defect can move from one to the other."], "above_the_valence_band_eV": {"HSE06": 3.49, "DD-r²SCAN": 3.85, "r²SCAN": 2.67}, "growth_of_its_distance_from_the_valence_band_meV_per_GPa": {"HSE06": 14, "DD-r²SCAN": 25, "r²SCAN": 24}, "growth_of_its_distance_from_the_conduction_band_meV_per_GPa": {"HSE06": -18, "DD-r²SCAN": -23, "r²SCAN": -23}}], "agreement_of_the_methods": "Each of the defect's volumes and slopes has 3 methods. Of the 15 that aren't close to zero, they differ on the sign of 1 (the volume of the charge +3), and their range is a median 39% of the largest size. They agree on the order of the charges' volumes.", "series_in_HSE06": {"hydrostatic_pressure": {"volume_change_%": [-1.5, 0.0, 1.5], "pressure_GPa": [2.91, 0.0, -3.05], "band_gap_eV": [5.294, 5.296, 5.311], "charge_+3": {"change_in_formation_energy_meV": [8, 0, -54], "the_same_at_the_conduction_band_meV": [2, 0, -9], "mean_distance_from_Si_to_its_4_nearest_O_Å": [1.759, 1.764, 1.77], "mean_distance_from_C_to_its_2_nearest_O_Å": [1.344, 1.345, 1.347]}, "charge_+2": {"change_in_formation_energy_meV": [-43, 0, 16], "the_same_at_the_conduction_band_meV": [-47, 0, 46], "mean_distance_from_Si_to_its_4_nearest_O_Å": [1.777, 1.783, 1.789], "mean_distance_from_C_to_its_2_nearest_O_Å": [1.429, 1.431, 1.433]}, "charge_-2": {"change_in_formation_energy_meV": [178, 0, -118], "mean_distance_from_Si_to_its_3_nearest_O_Å": [1.681, 1.683, 1.686], "mean_distance_from_C_to_its_1_nearest_Si_Å": [1.806, 1.812, 1.819]}, "(+3/+2)_above_the_valence_band_eV": [2.75, 2.802, 2.871], "(+2/-2)_between_different_centres_above_the_valence_band_eV": [3.549, 3.494, 3.461]}, "biaxial_strain_on_(0 0 1)": {"strain_%": [-2.0, -1.0, 0.0, 1.0, 2.0], "stress_GPa": [-8.19, -4.09, 0.0, 3.97, 7.74], "volume_change_per_unit_strain": 1.05, "band_gap_eV": [5.553, 5.396, 5.296, 5.226, 5.17], "rise_of_the_valence_top_beyond_its_mean_slope_meV": [-42, -12, 0, -10, -36], "charge_+3": {"change_in_formation_energy_meV": [-129, -30, 0, -46, -155], "the_same_at_the_conduction_band_meV": [642, 270, 0, -256, -533], "mean_distance_from_Si_to_its_4_nearest_O_Å": [1.761, 1.763, 1.764, 1.765, 1.766], "mean_distance_from_C_to_its_2_nearest_O_Å": [1.343, 1.344, 1.345, 1.346, 1.348]}, "charge_+2": {"change_in_formation_energy_meV": [-75, -13, 0, -46, -142], "the_same_at_the_conduction_band_meV": [439, 187, 0, -186, -395], "mean_distance_from_Si_to_its_4_nearest_O_Å": [1.78, 1.781, 1.783, 1.784, 1.786], "mean_distance_from_C_to_its_2_nearest_O_Å": [1.429, 1.43, 1.431, 1.432, 1.434]}, "charge_-2": {"change_in_formation_energy_meV": [81, 44, 0, -52, -123], "mean_distance_from_Si_to_its_3_nearest_O_Å": [1.681, 1.682, 1.683, 1.684, 1.684], "mean_distance_from_C_to_its_1_nearest_Si_Å": [1.791, 1.802, 1.812, 1.822, 1.829]}, "(+3/+2)_above_the_valence_band_eV": [2.856, 2.818, 2.802, 2.801, 2.814], "(+2/-2)_between_different_centres_above_the_valence_band_eV": [3.533, 3.508, 3.494, 3.492, 3.499]}, "uniaxial_stress_along_[1 0 0]": {"strain_%": [-1.0, 0.0, 1.0], "stress_GPa": [-2.3, 0.0, 2.43], "volume_change_per_unit_strain": 0.47, "band_gap_eV": [5.296, 5.296, 5.285], "charge_+3": {"change_in_formation_energy_meV": [22, 0, -35], "the_same_at_the_conduction_band_meV": [22, 0, -68], "mean_distance_from_Si_to_its_4_nearest_O_Å": [1.765, 1.764, 1.763], "mean_distance_from_C_to_its_2_nearest_O_Å": [1.346, 1.345, 1.345]}, "charge_+2": {"change_in_formation_energy_meV": [51, 0, -54], "the_same_at_the_conduction_band_meV": [51, 0, -77], "mean_distance_from_Si_to_its_4_nearest_O_Å": [1.783, 1.783, 1.783], "mean_distance_from_C_to_its_2_nearest_O_Å": [1.431, 1.431, 1.43]}, "charge_-2": {"change_in_formation_energy_meV": [105, 0, -89], "mean_distance_from_Si_to_its_3_nearest_O_Å": [1.683, 1.683, 1.684], "mean_distance_from_C_to_its_1_nearest_Si_Å": [1.808, 1.812, 1.817]}, "(+3/+2)_above_the_valence_band_eV": [2.831, 2.802, 2.782], "(+2/-2)_between_different_centres_above_the_valence_band_eV": [3.508, 3.494, 3.485]}}, "run_times": ["HSE06 relaxation and search for lower states of the perfect supercell, in the DFT code (144 atoms): 37 s on one H200.", "HSE06 relaxation and search for lower states, in the DFT code, 3 runs (144 atoms): 30 to 41 s each on one H100.", "HSE06 relaxations and searches for lower states under strain of the perfect supercell, in the DFT code, 2 runs (144 atoms): 54 to 107 s each on one H100.", "HSE06 relaxations and searches for lower states under strain of the perfect supercell, in the DFT code (144 atoms): 51 s on one H200.", "HSE06 relaxations and searches for lower states under strain, in the DFT code, 3 runs (144 atoms): 205 to 236 s each on one H100.", "DD-r²SCAN relaxation and search for lower states of the perfect supercell, in the DFT code (144 atoms): 49 s on one H200.", "DD-r²SCAN relaxation and search for lower states, in the DFT code, 3 runs (144 atoms): 39 to 48 s each on one H100.", "r²SCAN relaxation and search for lower states of the perfect supercell, in the DFT code (144 atoms): 147 s on 8 vCPUs (AMD EPYC).", "r²SCAN relaxation and search for lower states, in the DFT code, 3 runs (144 atoms): 305 to 342 s each on 8 vCPUs (AMD EPYC 9755)."]}